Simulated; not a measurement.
{"property": "how strain changes a point defect's energies", "host": "wurtzite ZnO", "formula": "ZnO", "defect": "Na on a site of Zn paired with a vacancy of O", "symbol": "Na_Zn–v_O", "method": "Plane-wave PAW DFT, in a supercell of 140 sites with one k-point away from Γ, Gaussian smearing of 0.01 eV and no symmetry, at 0 K and without vibrations, dispersion or spin–orbit coupling. Each charge starts from its own lowest site, structure and spin, which a search of many sites, rebonded shapes and random moves had found in r²SCAN and HSE06, without strain and with an older build. HSE06 relaxed the atoms to 0.005 eV/Å without strain, and to 0.01 at each strain of the series. DD-r²SCAN and r²SCAN each moved the atoms again, without strain. Each method has its own lattice and elastic constants, and its cutoff's middle is 510 eV in HSE06, 570 eV in DD-r²SCAN and 570 eV in r²SCAN. DD-r²SCAN is a dielectric-dependent global hybrid on r²SCAN, whose 23.1% of exact exchange is the inverse of r²SCAN's optical permittivity. Each relaxed cell was searched for lower electronic states. A strained one starts from the unstrained structure and magnetic order, so another form may come lower under strain. Dipoles come from the stress less the perfect supercell's, averaged over the defect's own symmetry. Charged formation energies have Kumagai and Oba's correction, with r²SCAN's static permittivity and its slope in the strain. Their dipoles take the band edge's own slope, in place of the program's estimated offset.", "known_error": "Against measurements, and as a share of their mean size, HSE06 missed the volumes of 12 dopants in Si, Ge, GaAs and diamond by 20% on average, the pressure shifts of 16 levels in Si, Ge, GaAs and InP by 19%, and the traceless dipoles of 6 defects in Si and diamond by 26%, with every clear sign right. Most of those levels' shifts are largely the band's own. No other host was checked, and so no oxide or nitride.", "definitions": "Strain and stress are positive in tension. The conventional cell's a lies along x and its b in the plane of x and y, and tensors are listed as xx, yy, zz, yz, xz and xy. The elastic dipole is minus the formation energy's slope in the strain, with the atoms' chemical potentials fixed. The relaxation volume is that energy's slope in the pressure, where 1 Å³ is 6.24 meV/GPa. It's the crystal's change of volume at a fixed number of sites. An atom's listed neighbours are only its nearest, and may leave out bonds that are over about a tenth longer. So these volumes and the series leave out the new site that a vacancy's atom may take elsewhere, which its formation volume and enthalpy would include. A charged defect's values depend on where its electrons go, and have the Fermi level tied to the valence band's top unless they name the conduction band. Where a strain splits either edge, dipoles and slopes take its mean, while the series takes the highest valence state and the lowest conduction one. Under biaxial strain the crystal is a film on the named plane with a free face, and under uniaxial stress a bar along the named direction with free sides, both by linear elasticity. Slopes are for the printed orientation under each equivalent plane or direction. The series takes at each sign the one that lowers the energy most, as if the defect could turn. Each charge is oriented and turned by itself, so the difference of two charges' printed slopes needn't be a level's. The values hold only for the printed form and its copies under the host's symmetry. Any form on an unlike site or along an unlike bond (basal instead of along c, or the reverse) wasn't strained, though it can lie close in energy and have slopes of the other sign.", "notes": [], "host_crystal": {"space_group": "P6_3mc", "a_b_c_Å": {"HSE06": [3.249, 3.249, 5.221], "DD-r²SCAN": [3.226, 3.226, 5.176], "r²SCAN": [3.236, 3.236, 5.211]}, "volume_per_atom_Å3": {"HSE06": 11.94, "DD-r²SCAN": 11.66, "r²SCAN": 11.81}, "bulk_modulus_GPa": {"HSE06": 145, "DD-r²SCAN": 158, "r²SCAN": 150}, "elastic_constants_in_HSE06_GPa": {"C11": 213, "C12": 121, "C13": 105, "C33": 219, "C44": 43, "C66": 46}, "band_gap_eV": {"HSE06": 2.52, "DD-r²SCAN": 3.41, "r²SCAN": 1.26}, "gap_under_pressure_meV_per_GPa": {"HSE06": 16.1, "DD-r²SCAN": 15.4, "r²SCAN": 10.3}, "dipole_to_add_per_unit_charge_for_the_conduction_band_in_HSE06_eV": [1.6, 1.6, 3.6, 0.0, 0.0, 0.0]}, "states": [{"charge": 1, "net_spin_μB": 0, "structure_in_HSE06": {"point_group_within_0.1_Å": "m", "in_words": "One Na has 3 O at 2.15 to 2.18 Å, and lies on a site of Zn, which in the perfect crystal has 4 neighbours at a mean 1.98 Å. A site of O, which in the perfect crystal has 4 neighbours at a mean 1.98 Å, is empty, with 1 Na at 1.93 Å and 3 Zn at 2.48 to 2.59 Å from its middle. The host's other largest moves are Zn by 0.60 Å, Zn by 0.50 Å and Zn by 0.50 Å.", "nearest_atoms_Å": ["Na -0.80 0.46 0.29", "O -0.80 2.52 -0.36", "O -2.57 -0.57 -0.36", "O -0.80 0.46 2.47", "Zn 2.83 0.73 0.49", "Zn 0.79 -2.82 0.49", "Zn 0.79 -0.46 -2.88"]}, "Bader_charges_and_volumes_in_HSE06": "Na +0.86 e and 9.5 Å³; the perfect host's O -1.31 e and 13.4 Å³; the perfect host's Zn +1.31 e and 10.4 Å³", "elastic_dipole_eV": {"HSE06": [13.3, 13.7, 10.7, -0.2, 0.3, 0.3], "DD-r²SCAN": [13.9, 14.1, 10.9, -0.1, 0.2, 0.2], "r²SCAN": [13.2, 13.4, 10.7, -0.1, 0.2, 0.1]}, "relaxation_volume_Å3": {"HSE06": 13.8, "DD-r²SCAN": 13.1, "r²SCAN": 13.2}, "relaxation_volume_with_the_Fermi_level_at_the_conduction_band_Å3": {"HSE06": 16.4, "DD-r²SCAN": 15.6, "r²SCAN": 14.9}, "slopes_of_the_formation_energy": {"meV_per_%_of_biaxial_strain": {"(0 0 1)": {"HSE06": -167, "DD-r²SCAN": -169, "r²SCAN": -158}}, "meV_per_%_of_strain_under_uniaxial_stress": {"[1 0 0], [0 1 0]": {"HSE06": -44, "DD-r²SCAN": -45, "r²SCAN": -41}, "[1 1 0]": {"HSE06": -52, "DD-r²SCAN": -49, "r²SCAN": -44}}}}, {"charge": -1, "net_spin_μB": 0, "structure_in_HSE06": {"point_group_within_0.1_Å": "m", "in_words": "One Na has 3 O at 2.17 to 2.20 Å and 3 Zn at 3.07 to 3.12 Å, and lies on a site of Zn, which in the perfect crystal has 4 neighbours at a mean 1.98 Å. A site of O, which in the perfect crystal has 4 neighbours at a mean 1.98 Å, is empty, with 3 Zn at 1.74 to 1.75 Å and 1 Na at 1.98 Å from its middle.", "nearest_atoms_Å": ["Na -0.82 0.47 0.31", "Zn 0.89 -2.14 0.22", "Zn 2.29 0.30 0.22", "Zn 0.89 -0.51 -2.05", "O -0.81 2.54 -0.36", "O -2.61 -0.56 -0.36", "O -0.81 0.47 2.51"]}, "Bader_charges_and_volumes_in_HSE06": "Na +0.84 e and 8.2 Å³", "elastic_dipole_eV": {"HSE06": [-1.7, -3.1, -3.0, 0.6, -1.0, -1.2], "DD-r²SCAN": [-2.5, -4.0, -4.1, 0.6, -1.1, -1.3], "r²SCAN": [-3.5, -5.0, -5.3, 0.6, -1.1, -1.4]}, "relaxation_volume_Å3": {"HSE06": -2.9, "DD-r²SCAN": -3.6, "r²SCAN": -4.9}, "relaxation_volume_with_the_Fermi_level_at_the_conduction_band_Å3": {"HSE06": -5.4, "DD-r²SCAN": -6.1, "r²SCAN": -6.6}, "slopes_of_the_formation_energy": {"meV_per_%_of_biaxial_strain": {"(0 0 1)": {"HSE06": 19, "DD-r²SCAN": 24, "r²SCAN": 31}}, "meV_per_%_of_strain_under_uniaxial_stress": {"[1 0 0], [0 1 0]": {"HSE06": -5, "DD-r²SCAN": -4, "r²SCAN": -3}, "[1 1 0]": {"HSE06": 25, "DD-r²SCAN": 28, "r²SCAN": 32}}}}], "levels": [{"transition": "(+1/-1)", "above_the_valence_band_eV": {"HSE06": 2.26, "DD-r²SCAN": 2.6, "r²SCAN": 1.21}, "growth_of_its_distance_from_the_valence_band_meV_per_GPa": {"HSE06": -52, "DD-r²SCAN": -52, "r²SCAN": -57}, "growth_of_its_distance_from_the_conduction_band_meV_per_GPa": {"HSE06": 68, "DD-r²SCAN": 68, "r²SCAN": 67}}], "agreement_of_the_methods": "Each of the defect's volumes and slopes has 3 methods. Of the 11 that aren't close to zero, they agree on every sign, and their range is a median 10% of the largest size. They agree on the order of the charges' volumes.", "series_in_HSE06": {"hydrostatic_pressure": {"volume_change_%": [-1.5, 0.0, 1.5], "pressure_GPa": [2.25, 0.0, -2.1], "band_gap_eV": [2.559, 2.524, 2.489], "charge_+1": {"change_in_formation_energy_meV": [182, 0, -190], "the_same_at_the_conduction_band_meV": [217, 0, -225], "mean_distance_from_Na_to_its_3_nearest_O_Å": [2.152, 2.162, 2.172], "mean_distance_from_an_empty_site_of_O_to_its_neighbours_Å": [2.335, 2.371, 2.406]}, "charge_-1": {"change_in_formation_energy_meV": [-48, 0, 30], "mean_distance_from_Na_to_its_3_nearest_O_Å": [2.169, 2.182, 2.196], "mean_distance_from_an_empty_site_of_O_to_its_neighbours_Å": [1.78, 1.806, 1.834]}, "(+1/-1)_above_the_valence_band_eV": [2.147, 2.262, 2.372]}, "biaxial_strain_on_(0 0 1)": {"strain_%": [-2.0, -1.0, 0.0, 1.0, 2.0], "stress_GPa": [-4.88, -2.39, 0.0, 2.27, 4.43], "volume_change_per_unit_strain": 1.04, "band_gap_eV": [2.508, 2.519, 2.524, 2.523, 2.516], "rise_of_the_valence_top_beyond_its_mean_slope_meV": [2, 1, 0, 1, 3], "charge_+1": {"change_in_formation_energy_meV": [284, 155, 0, -179, -380], "the_same_at_the_conduction_band_meV": [268, 150, 0, -180, -388], "mean_distance_from_Na_to_its_3_nearest_O_Å": [2.145, 2.153, 2.162, 2.172, 2.183], "mean_distance_from_an_empty_site_of_O_to_its_neighbours_Å": [2.325, 2.348, 2.371, 2.396, 2.419]}, "charge_-1": {"change_in_formation_energy_meV": [-64, -26, 0, 11, 7], "mean_distance_from_Na_to_its_3_nearest_O_Å": [2.16, 2.17, 2.182, 2.195, 2.207], "mean_distance_from_an_empty_site_of_O_to_its_neighbours_Å": [1.775, 1.79, 1.806, 1.825, 1.845]}, "(+1/-1)_above_the_valence_band_eV": [2.088, 2.171, 2.262, 2.357, 2.455]}, "uniaxial_stress_along_[1 0 0]_unless_another_is_named": {"strain_%": [-1.0, 0.0, 1.0], "stress_GPa": [-1.33, 0.0, 1.3], "volume_change_per_unit_strain": 0.29, "band_gap_eV": [2.506, 2.524, 2.507], "rise_of_the_valence_top_beyond_its_mean_slope_meV": [17, 0, 16], "charge_+1": {"direction": ["[1 0 0]", null, "[1 1 0]"], "change_in_formation_energy_meV": [58, 0, -41], "the_same_at_the_conduction_band_meV": [39, 0, -58], "mean_distance_from_Na_to_its_3_nearest_O_Å": [2.16, 2.162, 2.165], "mean_distance_from_an_empty_site_of_O_to_its_neighbours_Å": [2.366, 2.371, 2.382]}, "charge_-1": {"direction": ["[1 1 0]", null, "[1 0 0]"], "change_in_formation_energy_meV": [-44, 0, -22], "mean_distance_from_Na_to_its_3_nearest_O_Å": [2.18, 2.182, 2.185], "mean_distance_from_an_empty_site_of_O_to_its_neighbours_Å": [1.8, 1.806, 1.811]}, "(+1/-1)_above_the_valence_band_eV": [2.211, 2.262, 2.271]}}, "run_times": ["HSE06 relaxation and search for lower states of the perfect supercell, in the DFT code (140 atoms): 24 s on one H200.", "HSE06 relaxation and search for lower states, in the DFT code, 2 runs (139 atoms): 513 to 554 s each on 16 vCPUs (AMD EPYC).", "HSE06 relaxations and searches for lower states under strain of the perfect supercell, in the DFT code (140 atoms): 40 s on one H100.", "HSE06 relaxations and searches for lower states under strain of the perfect supercell, in the DFT code, 3 runs (140 atoms): 40 to 72 s each on one H200.", "HSE06 relaxations and searches for lower states under strain, in the DFT code, 2 runs (139 atoms): 5,328 to 13,589 s each on 16 vCPUs (AMD EPYC, Intel Xeon).", "DD-r²SCAN relaxation and search for lower states of the perfect supercell, in the DFT code (140 atoms): 31 s on one H200.", "DD-r²SCAN relaxation and search for lower states, in the DFT code, 2 runs (139 atoms): 41 to 60 s each on one H100.", "r²SCAN relaxation and search for lower states of the perfect supercell, in the DFT code (140 atoms): 112 s on 8 vCPUs (AMD EPYC).", "r²SCAN relaxation and search for lower states, in the DFT code, 2 runs (139 atoms): 153 to 157 s each on 8 vCPUs (Intel Xeon)."]}